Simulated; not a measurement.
{"property": "energy of slip along a plane", "host": "Ge", "host_structure": "diamond-cubic", "slip": "slip by 1/2[1 -1 0] on (1 1 1), in the shuffle set", "condition": "+3% of normal strain", "series": ["The slip by 1/2[1 -1 0] on (1 1 1), in the shuffle set in diamond-cubic Ge, by normal strain"], "definition": "It's the generalised stacking-fault energy: the excess over the perfect crystal, for each unit of area, as the crystal above a plane slips on that below. Its highest value is the unstable fault energy, and isn't a dislocation's Peierls barrier. On the straight path the atoms and the cell relax only along the normal. Its second half mirrors its first. On the free path they also relax sideways, at right angles to the vector. No atom relaxes along the vector, and the plane keeps its smallest cell, so a lower route may exist. The strain lies along the normal, with the plane's lattice held. Every functional's energy is at r²SCAN's constant normal stress, and counts the work done against that, which is most of the strain's effect, so their agreement on it says little.", "method": "r²SCAN, with plane waves and PAW, in a leaning periodic cell of 14 atoms with no vacuum, and one slip plane in its 24 Å. The learned potential PET-MAD mapped 165 shifts, up to 1.4 Å to either side of the straight path, in the unstrained neutral crystal. Its lowest route gave the free path's starts. The plane waves faded out smoothly about a cutoff of 360 eV, with Gaussian smearing of 0.05 eV, and energies are taken to zero width. It was relaxed on 7×7×1 k-points, and its energy is on 12×12×1. The DFT code's search for lower electronic states ran on each final structure, and included magnetic ones. HSE06, PBEsol and LDA repeated the highest points as single points on r²SCAN's structures, at 300, 300 and 300 eV. The structures were scaled by 1.000 for PBEsol and 0.991 for LDA, which brings the pure host to that functional's own volume. HSE06 took the coarser mesh, and its energies add r²SCAN's change from that to the finer one. There is no spin–orbit coupling, and no vibration or temperature. Neighbours are listed out to 3.00 Å, or to 1.22 times the nearest one's distance if that is more.", "known_errors": "The energy of slip hasn't been checked against measurements. Cells half as long again moved six curves' tops by 0.3% on average. A search on a wider grid, with about four times the points, found no lower unbroken path for any of 20 curves drawn at random. The effect of strain or of carriers hasn't been checked against measurements.", "doubts": ["Some of these results are doubtful; see the notes after them."], "geometry_r2SCAN": {"vector_in_the_printed_cells_ang": [2.007, -3.476, 0.0], "its_length_ang": 4.014, "gap_between_the_atomic_planes_ang": 2.511}, "straight_path": {"highest_energy_mJ_per_m2": {"r2SCAN": 1404, "HSE06": 1526, "PBEsol": 1125, "LDA": 1171}, "its_share_of_the_vector": 0.5, "steepest_slope_r2SCAN_GPa": 11.82, "curve_r2SCAN": {"share_of_the_vector": [0.071, 0.143, 0.214, 0.286, 0.357, 0.429, 0.5], "energy_mJ_per_m2": [44.2, 177, 396, 695, 1028, 1294, 1404], "restoring_stress_GPa": [3.08, 6.17, 9.1, 11.45, 10.97, 6.82, 0.0], "expansion_along_the_normal_ang": [0.02, 0.01, 0.02, 0.16, 0.29], "gap_on_the_mesh_eV": [0.17, 0.06, 0.0, 0.0, 0.0, 0.0, 0.0], "shortest_distance_across_the_plane_ang": ["Ge–Ge 2.52", "Ge–Ge 2.55", "Ge–Ge 2.59", "Ge–Ge 2.67", "Ge–Ge 2.80", "Ge–Ge 2.98", "Ge–Ge 3.18"]}, "at_the_highest_point_r2SCAN": {"on_the_coarser_mesh_mJ_per_m2": 1425, "nearest_inequivalent_atoms": [{"element": "Ge", "height_ang": -4.76, "neighbours_ang": "3 Ge at 2.484, 1 Ge at 2.530", "bader_charge_e": -0.01}, {"element": "Ge", "height_ang": -2.23, "neighbours_ang": "3 Ge at 2.522, 1 Ge at 2.530", "bader_charge_e": 0.0}, {"element": "Ge", "height_ang": -1.23, "neighbours_ang": "3 Ge at 2.522", "bader_charge_e": 0.01}], "cell_ang": [[4.014, 0.0, 0.0], [2.007, 3.476, 0.0], [-1.004, -0.579, 24.007]], "atoms_ang": ["Ge 0.000 0.000 1.050", "Ge 2.007 1.159 1.931", "Ge 2.007 1.159 4.446", "Ge 4.014 2.317 5.342", "Ge 4.014 2.317 7.872", "Ge 0.000 0.000 8.867", "Ge 3.011 1.738 11.333", "Ge 5.018 2.897 12.329", "Ge 5.018 2.897 14.859", "Ge 1.004 0.579 15.754", "Ge 1.004 0.579 18.269", "Ge 3.011 1.738 19.150", "Ge 3.011 1.738 21.664", "Ge 5.018 2.897 22.544"]}}, "free_path": {"highest_energy_mJ_per_m2": {"r2SCAN": 1361, "HSE06": 1480, "PBEsol": 1079, "LDA": 1120}, "its_share_of_the_vector": 0.5, "curve_r2SCAN": {"share_of_the_vector": [0.071, 0.143, 0.214, 0.286, 0.357, 0.429, 0.5, 0.571, 0.643, 0.714, 0.786, 0.857, 0.929], "energy_mJ_per_m2": [44.1, 177, 394, 689, 1007, 1259, 1361, 1259, 1007, 689, 394, 177, 44.1], "restoring_stress_GPa": [3.08, 6.14, 9.02, 11.24, 10.15, 6.32, 0.0, -6.32, -10.15, -11.24, -9.02, -6.14, -3.08], "expansion_along_the_normal_ang": [0.01, 0.01, 0.02, 0.07, 0.14, 0.14, 0.07, 0.02, 0.01, 0.01], "move_to_the_side_ang": [0.0, -0.03, -0.08, -0.12, -0.42, -0.44, -0.42, -0.12, -0.08, -0.03, 0.0], "gap_on_the_mesh_eV": [0.17, 0.07, 0.0, 0.0, 0.0, 0.0, 0.0, 0.0, 0.0, 0.0, 0.0, 0.07, 0.17], "shortest_distance_across_the_plane_ang": ["Ge–Ge 2.52", "Ge–Ge 2.55", "Ge–Ge 2.59", "Ge–Ge 2.66", "Ge–Ge 2.79", "Ge–Ge 2.95", "Ge–Ge 3.13", "Ge–Ge 2.95", "Ge–Ge 2.79", "Ge–Ge 2.66", "Ge–Ge 2.59", "Ge–Ge 2.55", "Ge–Ge 2.52"]}, "at_the_highest_point_r2SCAN": {"on_the_coarser_mesh_mJ_per_m2": 1377, "nearest_inequivalent_atoms": [{"element": "Ge", "height_ang": -4.72, "neighbours_ang": "3 Ge at 2.484, 1 Ge at 2.525", "bader_charge_e": -0.01}, {"element": "Ge", "height_ang": -2.2, "neighbours_ang": "1 Ge at 2.494, 1 Ge at 2.525, 2 Ge at 2.542", "bader_charge_e": 0.0}, {"element": "Ge", "height_ang": -1.2, "neighbours_ang": "1 Ge at 2.494, 2 Ge at 2.542", "bader_charge_e": 0.0}], "cell_ang": [[4.014, 0.0, 0.0], [2.007, 3.476, 0.0], [-1.385, -0.799, 23.928]], "atoms_ang": ["Ge -0.057 -0.033 1.092", "Ge 1.949 1.125 1.972", "Ge 1.968 1.137 4.486", "Ge 3.975 2.295 5.380", "Ge 3.896 2.249 7.903", "Ge -0.148 -0.086 8.907", "Ge 2.652 1.531 11.300", "Ge 4.629 2.673 12.303", "Ge 4.550 2.627 14.826", "Ge 0.536 0.309 15.720", "Ge 0.557 0.321 18.234", "Ge 2.562 1.479 19.115", "Ge 2.569 1.483 21.628", "Ge 4.574 2.641 22.506"]}}, "perfect_crystal_r2SCAN": {"space_group": "Fd-3m (227)", "unstrained_cell_to_which_the_indices_refer": {"a_ang": 5.677, "b_ang": 5.677, "c_ang": 5.677, "alpha": 90.0, "beta": 90.0, "gamma": 90.0}, "bulk_modulus_at_fixed_shape_and_sites_GPa": 72, "unstrained_gap_eV": 0.36, "stress_xx_yy_zz_GPa_tension_positive": [0.7, 0.7, 4.4], "atoms": [{"element": "Ge", "neighbours_ang": "3 Ge at 2.474, 1 Ge at 2.511", "bader_charge_e": 0.0}]}, "notes_on_the_results": {"doubts": ["In HSE06 the DFT code warned of gap_may_close. That is a numerical caution on a cell with little or no gap, and not a finding."]}, "run_times": ["r²SCAN relaxation of the perfect crystal, in the DFT code (2 atoms): 8 s on 8 vCPUs (AMD EPYC).", "a search of paths of slip on the learned potential PET-MAD (8 atoms): 25 s on 16 vCPUs (AMD EPYC).", "r²SCAN single points of the perfect crystal, in the DFT code (14 atoms): 49 s on 8 vCPUs (AMD EPYC).", "r²SCAN relaxations and single points along a slip, in the DFT code, 3 runs (14 atoms): 44 to 457 s each on 16 vCPUs (AMD EPYC).", "HSE06 single points on r²SCAN's structures, in the DFT code (14 atoms): 18 s on one H200.", "PBEsol search for the perfect crystal's volume, in the DFT code (2 atoms): 3 s on 8 vCPUs (AMD EPYC).", "PBEsol single points on r²SCAN's structures, in the DFT code (14 atoms): 33 s on 16 vCPUs (AMD EPYC).", "LDA search for the perfect crystal's volume, in the DFT code (2 atoms): 4 s on 8 vCPUs (AMD EPYC).", "LDA single points on r²SCAN's structures, in the DFT code (14 atoms): 32 s on 16 vCPUs (AMD EPYC)."]}